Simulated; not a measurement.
{"material": "Ia-3 Sc₂O₃(100) on Aea2 Si₂CN₄(100)", "family": "junctions of semiconductors and insulators", "design": {"substrate": "Si2CN4", "film": "Sc2O3", "fit": 1}, "method": "One abrupt interface between two stoichiometric slabs in vacuum, at 0 K, with the film strained to the substrate. Indices are on the axes of each space group's standard setting. Each crystal was relaxed beforehand in r²SCAN+rVV10 in VASP. The learned potential PET-MAD ranked its faces and endings, and with D3 chose the arrangement, and but for magnetic metals and some other magnets set the film's thinning and inner displacements and each slab's far face, which DFT holds as they are. r²SCAN+rVV10 in our DFT code (PAW, 480 eV, dipole correction) relaxed up to 6 Å on each side of the interface, and the same atoms of each slab alone, for up to three pairs of endings. The values are those of the pair with the highest work of separation less the cost of its two cuts, which is the potential's less what the bare slabs gain in DFT. Band edges are those of the unstrained bulk crystals in HSE06, plus any spin–orbit shift from r²SCAN in VASP, lined up by the atoms' potentials in each slab's middle, and followed to the interface along any field there.", "check_against_measurements": {"summary": "The valence offsets were compared with published measurements on 103 pairs, whatever face was measured, and the conduction offsets on 40, many of them derived from measured gaps. They were 0.91 and 0.93 eV off (root mean square). Half of the valence offsets were within 0.38 eV, but 19 missed by over 1 eV, and the worst by 3.9 eV. Sorted afterwards, those with a face that is said to be made neutral by a partly filled plane, or with a warning of a field, did no better than predicting no change, and those with a gap of over 6 eV were about 1.2 eV off. The work and the dipole are unchecked. About a fifth of the library was added after this comparison: most of its magnets, ordered alloys and semimetals, every crystal of over 24 atoms, and those with Pr, Nd or a noble gas.", "properties": {"valence offset": {"bar": "missed, with a mean error in a change of 0.92 eV, against a bar of 0.35 and 1.76 for predicting no change", "least_change_taken_as_resolved": "0.95 eV"}, "conduction offset": {"bar": "missed, with a mean error in a change of 0.70 eV, against a bar of 0.35 and 1.42 for predicting no change", "least_change_taken_as_resolved": "0.95 eV"}}}, "known_limit": "Our DFT code often warns that a k-mesh, which is shifted off Γ, lacks the crystal's symmetry. For 107 bulk crystals with that warning, the HSE06 gaps were within 0.1 eV of VASP's. Its effect on the slabs is untested.", "warnings": ["Only those faces of Sc₂O₃ that have small cells were tried, so it may have one of lower energy.", "Nothing tests how far the two crystals would react in time, or whether this interface could be grown. Other faces, endings or oxygen contents can give very different values."], "caution": "Some of these results are doubtful; see the notes after them.", "substrate": {"formula": "Si2CN4", "space_group": "Aea2", "lattice_lengths_A": [5.447, 13.937, 4.835], "face": "(100)", "cells_in_the_ending": 1, "outer_planes_before_relaxing": "SiN, CN₂ at 0.7 Å, SiN at 1.3 Å, SiN at 2.8 Å", "on_the_relaxed_bare_face": "each element's outermost atom lies at a depth of 0.0 Å for N, 0.4 Å for C and 0.5 Å for Si", "hse06_gap_eV": 5.77, "r2scan_rvv10_gap_without_spin_orbit_coupling_eV": 4.9, "spin_orbit_coupling_included": false, "bare_ionisation_energy_eV": 7.69, "bare_electron_affinity_eV": 1.92}, "film": {"formula": "Sc2O3", "space_group": "Ia-3", "lattice_lengths_A": [9.841, 9.841, 9.841], "face": "(100)", "cells_in_the_ending": 1, "outer_planes_before_relaxing": "O₂, Sc₂ at 1.2 Å, Sc₂ at 1.5 Å, O₆ at 2.3 Å (the cut goes through a plane of O₈, and leaves it partly filled, with O₂)", "on_the_relaxed_bare_face": "each element's outermost atom lies at a depth of 0.0 Å for O and 1.0 Å for Sc", "note": "The lattice lengths are the unstrained crystal's, and the bare levels the strained film's.", "hse06_gap_eV": 5.69, "r2scan_rvv10_gap_without_spin_orbit_coupling_eV": 4.42, "spin_orbit_coupling_included": false, "bare_ionisation_energy_eV": 7.87, "bare_electron_affinity_eV": 2.19}, "fit": "1 cell of Sc₂O₃(100) on 3 of Si₂CN₄(100), with [010] along [01-3], in 101.1 Å² and 307 atoms; the film is strained by +4.2% and +0.1% in the plane and −1.9% along its normal", "values": {"valence_offset_eV": -0.91, "conduction_offset_eV": -1.0, "work_of_separation_J_per_m2": 1.59, "shortest_distance_across_A": 1.6, "interface_dipole_eV": -0.73, "alignment": "staggered (type II), with the lower conduction edge in Sc₂O₃ and the higher valence edge in Si₂CN₄"}, "standard_errors": {"work_of_separation_J_per_m2": 0.04, "valence_offset_eV": 0.3, "conduction_offset_eV": 0.3, "interface_dipole_eV": 0.44, "shortest_distance_across_A": 0.01}, "definitions": {"valence_offset_eV": "The film's valence edge less the substrate's.", "conduction_offset_eV": "The film's conduction edge less the substrate's.", "work_of_separation_J_per_m2": "The energy to part the interface into two relaxed slabs, with the film still strained.", "shortest_distance_across_A": "The shortest distance between an atom of the substrate and one of the film.", "interface_dipole_eV": "How far joining raises the film's levels against the substrate's, from where a common vacuum level puts them.", "standard_errors": "Rough allowances for tied endings, a field in a slab, charge in r²SCAN's bands or a semimetal's gap on the k-mesh. They aren't statistical, and leave out the method's own error."}, "search": ["the learned potential PET-MAD, with D3's dispersion, relaxed 48 placings of 2 pairs of endings, and has a work of separation of 1.69 J/m² for this one", "Si₂CN₄ ends, before relaxing and in one cell of its face, in SiN, CN₂ at 0.7 Å, SiN at 1.3 Å, SiN at 2.8 Å", "Sc₂O₃ ends, before relaxing and in one cell of its face, in O₂, Sc₂ at 1.2 Å, Sc₂ at 1.5 Å, O₆ at 2.3 Å (the cut goes through a plane of O₈, and leaves it partly filled, with O₂)"], "other_endings": ["in the same DFT with Sc₂O₃ ending in O, Sc₂ at 1.2 Å, Sc₂ at 1.5 Å, O₇ at 2.3 Å (the cut goes through a plane of O₈, and leaves it partly filled, with O), which ranks 0.00 J/m² behind: valence offset −0.32 eV, conduction offset −0.41 eV, dipole −1.61 eV and work of separation 1.68 J/m², with a bare ionisation energy of 6.40 eV for Sc₂O₃ and O–Si nearest across (its joined cell's furthest atom, of O, moved 1.50 Å; less sure, for a rearranged joined cell and the start of a reaction or of mixing)", "another pair of endings ties with the first, in this ranking or in the potential's alone, so its values could have come first"], "bonding": "shortest distance across 1.60 Å (O–Si, the film's atom first); contacts within 1.17 times their covalent radii and 0.7 Å of both atoms' shortest: O–Si 2.0 per nm² at 1.60 Å, Sc–N 3.0 per nm² at 2.12–2.33 Å", "structure": {"cell_A": [[7.253, 6.968, 0.0], [-7.253, 6.968, 0.0], [0.0, 0.0, 53.76]], "symbols": "N Si N C N Si N N Si N C N Si N N Si N C N Si N N Si N C N Si N N Si N C N Si N N Si N C N Si N N Si N C N Si N N Si N C N Si N N Si N C N Si N N Si N C N Si N N Si N C N Si N N Si N C N Si N N Si N C N Si N N Si N C N Si N N Si N C N Si N N Si N C N Si N N Si N C N Si N N Si N C N Si N N Si N C N Si N N Si N C N Si N N Si N C N Si N O O Sc Sc Sc Sc O O O O O O O O O O Sc Sc Sc Sc Sc Sc Sc Sc O O O O O O O O O O O O Sc Sc Sc Sc Sc Sc Sc Sc O O O O O O O O O O O O Sc Sc Sc Sc Sc Sc Sc Sc O O O O O O O O O O O O Sc Sc Sc Sc Sc Sc Sc Sc O O O O O O O O O O O O Sc Sc Sc Sc Sc Sc Sc Sc O O O O O O O O O O O O Sc Sc Sc Sc Sc Sc Sc Sc O O O O O O O O O O O O Sc Sc Sc Sc Sc Sc Sc Sc O O O O O O O O O O Sc Sc Sc Sc O O", "substrate_atoms": 147, "positions_from_the_learned_potential_A": [[1.68, 9.65, 7.05], [0.19, 9.3, 7.54], [-0.53, 7.8, 7.47], [-0.29, 6.6, 7.5], [-4.99, 5.42, 7.53], [2.4, 10.76, 8.06], [-0.75, 10.46, 8.34], [1.68, 10.71, 9.68], [0.0, 11.07, 9.8], [-0.27, 12.73, 9.98], [2.2, 6.93, 10.28], [2.19, 8.1, 10.57], [2.42, 9.76, 10.91], [-0.75, 10.16, 11.06], [1.68, 10.14, 12.42], [0.01, 9.78, 12.57], [-0.27, 8.16, 12.95], [-0.24, 6.97, 13.1], [-5.11, 5.77, 13.24], [2.42, 11.12, 13.62], [-0.74, 10.77, 13.78], [1.68, 10.77, 15.14], [0.01, 11.12, 15.29], [-0.27, 12.74, 15.68], [2.18, 6.97, 15.82], [2.14, 8.16, 15.96], [2.42, 9.78, 16.34], [-0.74, 10.14, 16.5], [1.68, 10.14, 17.86], [0.01, 9.78, 18.02], [-0.27, 8.16, 18.4], [-0.24, 6.97, 18.54], [-5.11, 5.77, 18.68], [2.42, 11.12, 19.07], [-0.74, 10.77, 19.22], [1.65, 10.78, 20.6], [0.02, 11.29, 20.71], [-0.18, 12.95, 20.82], [2.26, 7.09, 21.32], [2.21, 8.25, 21.67], [2.43, 9.93, 21.9], [-0.84, 10.61, 22.16], [1.72, 10.53, 23.37], [0.1, 10.1, 23.7], [-0.04, 8.44, 23.94], [0.02, 7.27, 23.66], [-4.32, 6.17, 23.29], [-4.55, 4.77, 24.28], [-0.9, 10.93, 24.82], [-3.15, 9.65, 7.05], [-4.64, 9.3, 7.54], [-5.37, 7.8, 7.47], [-5.12, 6.6, 7.5], [4.68, 5.42, 7.53], [-2.44, 10.76, 8.06], [1.66, 3.5, 8.34], [-3.16, 10.71, 9.68], [2.42, 4.1, 9.8], [2.15, 5.76, 9.98], [-2.63, 6.93, 10.28], [-2.65, 8.1, 10.57], [-2.41, 9.76, 10.91], [1.67, 3.19, 11.06], [-3.15, 10.14, 12.42], [2.42, 2.82, 12.57], [-5.11, 8.16, 12.95], [-5.08, 6.97, 13.1], [4.56, 5.77, 13.24], [-2.41, 11.12, 13.62], [1.68, 3.8, 13.78], [-3.15, 10.77, 15.14], [2.42, 4.15, 15.29], [2.14, 5.77, 15.68], [-2.66, 6.97, 15.82], [-2.69, 8.16, 15.96], [-2.41, 9.78, 16.34], [1.68, 3.17, 16.5], [-3.15, 10.14, 17.86], [2.42, 2.82, 18.02], [-5.11, 8.16, 18.4], [-5.08, 6.97, 18.54], [4.56, 5.77, 18.68], [-2.41, 11.12, 19.07], [1.68, 3.8, 19.22], [-3.17, 10.77, 20.55], [2.43, 4.26, 20.71], [2.28, 5.94, 20.98], [-2.4, 7.03, 21.14], [-2.24, 8.2, 21.39], [-2.39, 9.81, 21.73], [1.68, 3.32, 21.93], [-3.13, 10.29, 23.2], [2.46, 3.09, 23.48], [-5.0, 8.41, 23.9], [-4.65, 7.29, 23.6], [4.85, 6.04, 23.41], [-1.94, 11.43, 23.6], [1.8, 4.15, 24.56], [-0.73, 2.68, 7.05], [-2.22, 2.33, 7.54], [4.3, 7.8, 7.47], [4.55, 6.6, 7.5], [-0.15, 5.42, 7.53], [-0.02, 3.79, 8.06], [-3.17, 3.5, 8.34], [-0.74, 3.74, 9.68], [-2.42, 4.1, 9.8], [-2.69, 5.76, 9.98], [7.04, 6.93, 10.28], [-0.23, 1.13, 10.57], [0.0, 2.79, 10.91], [-3.16, 3.19, 11.06], [-0.74, 3.17, 12.42], [-2.41, 2.82, 12.57], [4.56, 8.16, 12.95], [4.59, 6.97, 13.1], [-0.27, 5.77, 13.24], [0.01, 4.15, 13.62], [-3.15, 3.8, 13.78], [-0.74, 3.8, 15.14], [-2.41, 4.15, 15.29], [-2.69, 5.77, 15.68], [7.01, 6.97, 15.82], [-0.27, 1.2, 15.96], [0.01, 2.82, 16.34], [-3.15, 3.17, 16.5], [-0.74, 3.17, 17.86], [-2.41, 2.82, 18.02], [4.56, 8.16, 18.4], [4.59, 6.97, 18.54], [-0.27, 5.77, 18.68], [0.01, 4.15, 19.07], [-3.15, 3.8, 19.22], [-0.75, 3.8, 20.56], [-2.4, 4.2, 20.72], [-2.57, 5.89, 20.87], [7.08, 7.11, 21.23], [-0.22, 1.27, 21.62], [0.02, 2.94, 21.84], [-3.16, 3.38, 22.03], [-0.72, 3.44, 23.3], [-2.39, 3.1, 23.6], [4.72, 8.38, 23.92], [4.83, 7.23, 23.66], [0.05, 6.1, 23.37], [0.2, 4.6, 24.2], [-3.15, 3.94, 24.86], [-3.76, 7.38, 46.71], [0.1, 0.38, 46.71], [5.87, 7.15, 45.56], [-2.28, 7.58, 45.57], [1.8, 7.36, 45.17], [-5.45, 7.36, 45.67], [-0.28, 7.01, 44.94], [-5.52, 5.44, 44.63], [1.86, 2.31, 44.64], [3.88, 7.7, 44.94], [-1.94, 9.3, 44.65], [5.53, 5.42, 44.66], [-0.09, 0.48, 44.06], [1.62, 8.92, 44.08], [-3.56, 7.27, 44.07], [1.98, 5.79, 44.07], [-3.68, 9.22, 43.49], [0.03, 12.47, 43.49], [3.53, 8.99, 43.28], [0.07, 5.73, 43.29], [3.97, 5.8, 43.41], [-4.12, 5.57, 43.26], [-0.38, 8.92, 43.41], [0.46, 2.18, 43.26], [0.05, 10.66, 42.45], [-1.73, 2.11, 42.54], [3.55, 4.06, 42.45], [-1.92, 5.64, 42.53], [3.32, 7.43, 42.1], [0.27, 7.29, 42.1], [-5.25, 8.79, 42.02], [-5.66, 5.93, 42.02], [0.26, 3.99, 42.15], [5.55, 5.82, 41.98], [-1.95, 8.9, 41.98], [-3.91, 3.76, 42.15], [-1.83, 3.88, 41.41], [-1.83, 10.84, 41.29], [1.49, 11.07, 40.97], [-1.59, 7.13, 40.97], [2.11, 3.64, 40.97], [5.19, 7.59, 40.97], [-5.45, 7.36, 40.54], [1.8, 7.36, 40.61], [-0.26, 0.26, 39.97], [1.66, 5.38, 39.93], [1.94, 9.34, 39.93], [-3.4, 7.49, 39.97], [3.94, 3.8, 39.83], [-0.34, 10.92, 39.83], [-1.94, 2.44, 39.83], [-1.71, 5.31, 39.83], [-0.07, 7.5, 39.47], [1.66, 2.2, 39.44], [3.67, 7.21, 39.47], [-5.31, 5.55, 39.44], [3.61, 9.1, 38.56], [-0.01, 5.62, 38.56], [-3.64, 9.1, 38.56], [-0.01, 12.59, 38.56], [-3.38, 5.85, 38.57], [3.35, 5.38, 38.54], [-0.28, 1.9, 38.57], [0.25, 9.34, 38.54], [0.05, 3.73, 37.65], [-1.69, 9.03, 37.68], [-3.7, 4.02, 37.65], [5.29, 5.69, 37.68], [-3.96, 7.43, 37.29], [0.31, 0.31, 37.29], [1.92, 8.79, 37.29], [1.68, 5.92, 37.29], [0.23, 10.98, 37.15], [-1.69, 5.85, 37.19], [-1.97, 1.89, 37.19], [3.37, 3.74, 37.15], [-1.82, 10.84, 36.51], [-1.83, 3.87, 36.48], [1.53, 4.12, 36.15], [5.69, 7.11, 36.14], [2.07, 10.6, 36.15], [-2.09, 7.6, 36.14], [1.8, 7.36, 35.78], [-5.45, 7.36, 35.81], [-0.26, 7.22, 35.14], [-5.59, 5.38, 35.1], [1.94, 2.37, 35.1], [3.86, 7.49, 35.14], [-3.32, 3.8, 35.0], [-0.34, 3.95, 35.0], [-1.94, 9.41, 35.0], [-1.71, 12.28, 35.0], [-0.07, 0.54, 34.64], [1.66, 9.17, 34.61], [-3.58, 7.21, 34.64], [1.94, 5.55, 34.61], [-3.64, 9.1, 33.73], [-0.01, 12.59, 33.73], [3.62, 9.1, 33.73], [-0.01, 5.62, 33.73], [3.88, 5.85, 33.75], [-3.9, 5.38, 33.72], [-0.28, 8.86, 33.75], [0.25, 2.37, 33.72], [0.05, 10.7, 32.82], [-1.69, 2.06, 32.85], [3.55, 4.02, 32.82], [-1.96, 5.69, 32.85], [3.29, 7.43, 32.46], [0.31, 7.28, 32.47], [-5.34, 8.79, 32.46], [-5.57, 5.92, 32.46], [0.23, 4.01, 32.32], [5.57, 5.85, 32.36], [-1.97, 8.86, 32.36], [-3.88, 3.74, 32.32], [-1.83, 3.87, 31.76], [-1.83, 10.84, 31.7], [1.55, 11.06, 31.33], [-1.52, 7.12, 31.33], [2.05, 3.64, 31.3], [5.12, 7.6, 31.31], [-5.46, 7.38, 30.88], [1.8, 7.34, 30.99], [-0.29, 0.3, 30.13], [1.68, 5.4, 30.29], [1.94, 9.31, 30.3], [-3.38, 7.48, 30.14], [3.93, 3.81, 30.19], [-0.34, 10.9, 30.25], [-2.03, 2.47, 30.24], [-1.65, 5.28, 30.27], [-0.09, 7.51, 29.86], [1.68, 2.19, 29.75], [3.7, 7.18, 29.82], [-5.35, 5.56, 29.78], [3.61, 8.98, 28.77], [-0.03, 5.72, 28.81], [-3.5, 9.25, 28.96], [-0.16, 12.45, 29.04], [-3.23, 5.68, 29.09], [3.35, 5.42, 28.84], [-0.49, 2.1, 29.01], [0.29, 9.27, 28.88], [0.02, 3.78, 28.05], [-1.66, 9.23, 28.12], [-3.7, 4.0, 28.0], [5.3, 5.45, 28.09], [1.89, 8.86, 27.66], [1.73, 5.84, 27.66], [0.28, 11.03, 27.63], [-1.82, 5.85, 27.74], [-1.93, 2.02, 27.62], [3.35, 3.61, 27.42], [-1.7, 10.82, 26.92], [-1.89, 4.01, 26.82], [1.52, 4.21, 26.66], [2.03, 10.65, 26.77], [-5.41, 5.21, 25.55], [-0.39, 4.7, 25.69]], "relaxed_positions_A": [[1.68, 9.65, 7.05], [0.19, 9.3, 7.54], [-0.53, 7.8, 7.47], [-0.29, 6.6, 7.5], [-4.99, 5.42, 7.53], [2.4, 10.76, 8.06], [-0.75, 10.46, 8.34], [1.68, 10.71, 9.68], [0.0, 11.07, 9.8], [-0.27, 12.73, 9.98], [2.2, 6.93, 10.28], [2.19, 8.1, 10.57], [2.42, 9.76, 10.91], [-0.75, 10.16, 11.06], [1.68, 10.14, 12.42], [0.01, 9.78, 12.57], [-0.27, 8.16, 12.95], [-0.24, 6.97, 13.1], [-5.11, 5.77, 13.24], [2.42, 11.12, 13.62], [-0.74, 10.77, 13.78], [1.68, 10.77, 15.14], [0.01, 11.12, 15.29], [-0.27, 12.74, 15.68], [2.18, 6.97, 15.82], [2.14, 8.16, 15.96], [2.42, 9.78, 16.34], [-0.74, 10.14, 16.5], [1.68, 10.14, 17.86], [0.01, 9.78, 18.02], [-0.27, 8.16, 18.4], [-0.24, 6.97, 18.54], [-5.11, 5.77, 18.68], [2.42, 11.12, 19.07], [-0.74, 10.77, 19.22], [1.65, 10.78, 20.6], [0.02, 11.29, 20.71], [-0.18, 12.95, 20.82], [2.26, 7.09, 21.32], [2.2, 8.25, 21.68], [2.43, 9.93, 21.9], [-0.84, 10.62, 22.16], [1.72, 10.53, 23.38], [0.1, 10.1, 23.71], [-0.06, 8.45, 23.93], [0.03, 7.27, 23.67], [-4.32, 6.15, 23.29], [-4.55, 4.76, 24.29], [-0.89, 10.94, 24.81], [-3.15, 9.65, 7.05], [-4.64, 9.3, 7.54], [-5.37, 7.8, 7.47], [-5.12, 6.6, 7.5], [4.68, 5.42, 7.53], [-2.44, 10.76, 8.06], [1.66, 3.5, 8.34], [-3.16, 10.71, 9.68], [2.42, 4.1, 9.8], [2.15, 5.76, 9.98], [-2.63, 6.93, 10.28], [-2.65, 8.1, 10.57], [-2.41, 9.76, 10.91], [1.67, 3.19, 11.06], [-3.15, 10.14, 12.42], [2.42, 2.82, 12.57], [-5.11, 8.16, 12.95], [-5.08, 6.97, 13.1], [4.56, 5.77, 13.24], [-2.41, 11.12, 13.62], [1.68, 3.8, 13.78], [-3.15, 10.77, 15.14], [2.42, 4.15, 15.29], [2.14, 5.77, 15.68], [-2.66, 6.97, 15.82], [-2.69, 8.16, 15.96], [-2.41, 9.78, 16.34], [1.68, 3.17, 16.5], [-3.15, 10.14, 17.86], [2.42, 2.82, 18.02], [-5.11, 8.16, 18.4], [-5.08, 6.97, 18.54], [4.56, 5.77, 18.68], [-2.41, 11.12, 19.07], [1.68, 3.8, 19.22], [-3.17, 10.77, 20.55], [2.43, 4.26, 20.71], [2.28, 5.94, 20.96], [-2.4, 7.04, 21.14], [-2.21, 8.21, 21.38], [-2.39, 9.82, 21.73], [1.68, 3.33, 21.93], [-3.12, 10.28, 23.2], [2.46, 3.08, 23.48], [-5.01, 8.4, 23.89], [-4.65, 7.28, 23.59], [4.83, 6.03, 23.41], [-1.94, 11.43, 23.6], [1.8, 4.13, 24.58], [-0.73, 2.68, 7.05], [-2.22, 2.33, 7.54], [4.3, 7.8, 7.47], [4.55, 6.6, 7.5], [-0.15, 5.42, 7.53], [-0.02, 3.79, 8.06], [-3.17, 3.5, 8.34], [-0.74, 3.74, 9.68], [-2.42, 4.1, 9.8], [-2.69, 5.76, 9.98], [7.04, 6.93, 10.28], [-0.23, 1.13, 10.57], [0.0, 2.79, 10.91], [-3.16, 3.19, 11.06], [-0.74, 3.17, 12.42], [-2.41, 2.82, 12.57], [4.56, 8.16, 12.95], [4.59, 6.97, 13.1], [-0.27, 5.77, 13.24], [0.01, 4.15, 13.62], [-3.15, 3.8, 13.78], [-0.74, 3.8, 15.14], [-2.41, 4.15, 15.29], [-2.69, 5.77, 15.68], [7.01, 6.97, 15.82], [-0.27, 1.2, 15.96], [0.01, 2.82, 16.34], [-3.15, 3.17, 16.5], [-0.74, 3.17, 17.86], [-2.41, 2.82, 18.02], [4.56, 8.16, 18.4], [4.59, 6.97, 18.54], [-0.27, 5.77, 18.68], [0.01, 4.15, 19.07], [-3.15, 3.8, 19.22], [-0.75, 3.8, 20.57], [-2.4, 4.2, 20.72], [-2.58, 5.89, 20.88], [7.07, 7.12, 21.23], [-0.24, 1.28, 21.63], [0.02, 2.94, 21.84], [-3.16, 3.37, 22.03], [-0.72, 3.44, 23.31], [-2.38, 3.1, 23.6], [4.73, 8.38, 23.92], [4.82, 7.22, 23.66], [0.08, 6.1, 23.39], [0.21, 4.6, 24.21], [-3.15, 3.93, 24.86], [-3.76, 7.38, 46.73], [0.09, 0.38, 46.72], [5.87, 7.15, 45.58], [-2.29, 7.58, 45.58], [1.79, 7.36, 45.18], [-5.46, 7.36, 45.68], [-0.29, 7.01, 44.96], [-5.52, 5.44, 44.65], [1.86, 2.31, 44.65], [3.88, 7.71, 44.95], [-1.94, 9.3, 44.67], [5.53, 5.42, 44.67], [-0.1, 0.48, 44.07], [1.62, 8.92, 44.09], [-3.57, 7.27, 44.08], [1.97, 5.79, 44.09], [-3.69, 9.22, 43.5], [0.02, 12.47, 43.5], [3.53, 8.99, 43.3], [0.06, 5.73, 43.3], [3.97, 5.8, 43.43], [-4.13, 5.57, 43.27], [-0.38, 8.92, 43.43], [0.46, 2.18, 43.27], [0.04, 10.66, 42.46], [-1.74, 2.11, 42.55], [3.54, 4.06, 42.46], [-1.93, 5.65, 42.55], [3.32, 7.43, 42.11], [0.27, 7.29, 42.11], [-5.26, 8.79, 42.03], [-5.66, 5.93, 42.03], [0.25, 3.99, 42.16], [5.55, 5.82, 41.99], [-1.96, 8.9, 41.99], [-3.92, 3.76, 42.16], [-1.83, 3.88, 41.42], [-1.83, 10.84, 41.3], [1.48, 11.07, 40.98], [-1.59, 7.13, 40.98], [2.11, 3.64, 40.98], [5.18, 7.59, 40.99], [-5.46, 7.36, 40.55], [1.8, 7.36, 40.62], [-0.26, 0.26, 39.98], [1.65, 5.38, 39.94], [1.94, 9.34, 39.94], [-3.4, 7.49, 39.98], [3.93, 3.8, 39.84], [-0.34, 10.92, 39.84], [-1.95, 2.44, 39.84], [-1.71, 5.31, 39.84], [-0.07, 7.51, 39.48], [1.66, 2.2, 39.45], [3.67, 7.21, 39.48], [-5.32, 5.55, 39.45], [3.61, 9.1, 38.57], [-0.02, 5.62, 38.57], [-3.64, 9.1, 38.57], [-0.02, 12.59, 38.57], [-3.38, 5.85, 38.59], [3.35, 5.38, 38.56], [-0.28, 1.9, 38.59], [0.25, 9.34, 38.56], [0.04, 3.73, 37.66], [-1.69, 9.03, 37.69], [-3.7, 4.02, 37.66], [5.28, 5.69, 37.69], [-3.97, 7.43, 37.3], [0.31, 0.32, 37.3], [1.91, 8.79, 37.3], [1.68, 5.92, 37.3], [0.23, 10.98, 37.16], [-1.69, 5.85, 37.2], [-1.97, 1.89, 37.2], [3.37, 3.74, 37.16], [-1.83, 10.84, 36.52], [-1.83, 3.88, 36.49], [1.53, 4.12, 36.16], [5.69, 7.12, 36.16], [2.06, 10.6, 36.16], [-2.1, 7.6, 36.15], [1.8, 7.36, 35.79], [-5.46, 7.36, 35.82], [-0.26, 7.22, 35.15], [-5.6, 5.38, 35.11], [1.94, 2.37, 35.11], [3.85, 7.49, 35.15], [-3.32, 3.8, 35.01], [-0.34, 3.95, 35.01], [-1.95, 9.41, 35.01], [-1.71, 12.28, 35.01], [-0.07, 0.54, 34.65], [1.66, 9.17, 34.62], [-3.58, 7.21, 34.65], [1.93, 5.55, 34.62], [-3.64, 9.1, 33.74], [-0.02, 12.59, 33.74], [3.61, 9.1, 33.74], [-0.02, 5.62, 33.74], [3.87, 5.85, 33.76], [-3.91, 5.38, 33.73], [-0.28, 8.86, 33.76], [0.25, 2.37, 33.73], [0.04, 10.7, 32.84], [-1.69, 2.06, 32.86], [3.55, 4.02, 32.84], [-1.97, 5.69, 32.86], [3.28, 7.43, 32.48], [0.31, 7.28, 32.48], [-5.34, 8.79, 32.48], [-5.57, 5.92, 32.48], [0.23, 4.01, 32.33], [5.56, 5.85, 32.37], [-1.97, 8.86, 32.37], [-3.89, 3.74, 32.33], [-1.83, 3.87, 31.76], [-1.84, 10.84, 31.71], [1.54, 11.07, 31.34], [-1.53, 7.12, 31.33], [2.04, 3.64, 31.31], [5.12, 7.6, 31.32], [-5.46, 7.38, 30.88], [1.8, 7.35, 31.0], [-0.3, 0.3, 30.15], [1.67, 5.39, 30.31], [1.94, 9.32, 30.31], [-3.39, 7.48, 30.15], [3.93, 3.8, 30.21], [-0.34, 10.9, 30.26], [-2.03, 2.47, 30.25], [-1.66, 5.28, 30.28], [-0.09, 7.51, 29.87], [1.68, 2.19, 29.75], [3.7, 7.19, 29.83], [-5.36, 5.56, 29.79], [3.6, 8.99, 28.79], [-0.03, 5.72, 28.82], [-3.5, 9.24, 28.96], [-0.16, 12.45, 29.05], [-3.24, 5.67, 29.1], [3.35, 5.41, 28.85], [-0.5, 2.1, 29.0], [0.28, 9.28, 28.9], [0.02, 3.78, 28.07], [-1.66, 9.25, 28.13], [-3.72, 4.01, 28.01], [5.3, 5.45, 28.11], [1.88, 8.86, 27.67], [1.73, 5.85, 27.69], [0.28, 11.04, 27.64], [-1.82, 5.85, 27.76], [-1.94, 2.03, 27.62], [3.35, 3.61, 27.44], [-1.71, 10.83, 26.93], [-1.9, 4.01, 26.82], [1.52, 4.21, 26.68], [2.02, 10.64, 26.77], [-5.41, 5.21, 25.55], [-0.38, 4.71, 25.7]], "largest_force_eV_per_A": 0.054}, "notes_on_the_results": {"warnings": ["Sc₂O₃'s bare levels, and so the dipole, are those of its partly filled plane, and may be far from a real surface's. So may the line-up, where the crystals hardly bond.", "The joined cell has rearranged, moving an atom of N in Si₂CN₄ by 1.2 Å and an atom of O in Sc₂O₃ by 2.5 Å, and another search could end elsewhere.", "The crystals have begun to react or mix, and the values include that. These atoms have lost at least half of their shortest bonds to their own crystal, and are bonded to the other: 1 O of Sc₂O₃ (from Sc to Si)."]}, "run_times": ["structure search with the learned potential PET-MAD and D3 (307 atoms): 1,933 s on 16 vCPUs (AMD EPYC).", "r²SCAN+rVV10 potentials and edges of a bulk crystal in our DFT code, 2 runs (14 to 40 atoms): 5 to 10 s each on 16 vCPUs (AMD EPYC, Intel Xeon).", "HSE06 band edges of a bulk crystal in our DFT code (14 atoms): 16 s on 16 vCPUs (AMD EPYC).", "HSE06 band edges of a bulk crystal in our DFT code (40 atoms): 41 s on 60 vCPUs (AMD EPYC).", "r²SCAN+rVV10 relaxation of a slab in our DFT code, 5 runs (147 to 307 atoms): 95 to 738 s each on 16 vCPUs (AMD EPYC).", "r²SCAN+rVV10 single point of a slab in our DFT code, 5 runs (147 to 307 atoms): 44 to 203 s each on 16 vCPUs (AMD EPYC)."]}